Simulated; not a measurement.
{"material": "Pa-3 CoS₂(100) on P-4m2 AlInP₂(001) [zincblende (100)]", "family": "metals on semiconductors and insulators", "design": {"substrate": "AlInP2", "film": "CoS2", "fit": 1}, "method": "One abrupt interface between two stoichiometric slabs in vacuum, at 0 K, with the film strained to the substrate. Indices are on the axes of each space group's standard setting. Each crystal was relaxed beforehand in r²SCAN+rVV10 in VASP. The learned potential PET-MAD ranked its faces and endings, and with D3 chose the arrangement, and but for magnetic metals and some other magnets set the film's thinning and inner displacements and each slab's far face, which DFT holds as they are. r²SCAN+rVV10 in our DFT code (PAW, 480 eV, dipole correction) relaxed up to 6 Å on each side of the interface, and the same atoms of each slab alone, for up to three pairs of endings. The values are those of the pair with the highest work of separation less the cost of its two cuts, which is the potential's less what the bare slabs gain in DFT. Band edges are those of the unstrained bulk crystals in HSE06, plus any spin–orbit shift from r²SCAN in VASP, lined up by the atoms' potentials in each slab's middle, and followed to the interface along any field there.", "check_against_measurements": {"summary": "The barriers were compared with published measurements on 249 pairs, whatever face was measured and with a pair's two barriers related by its measured gap, and were 0.45 eV off for electrons and 0.53 for holes (root mean square), with the largest misses on wide gaps. Their differences between two substrates under one metal beat predicting none, though for electrons only narrowly without the gaps of over 5 eV, but those between two metals on one substrate didn't: they were 0.44 eV off against 0.38, though 70% of those measured at 0.2 eV or more had the right sign. The works were compared with those of 62 pairs, mostly from liquid drops on ceramics or glass and then raised by 28% (the median by which the solid metals' calculated surface energies exceed their liquids' measured surface tensions), and were 0.76 J/m² too high on average, most of all on nitrides, SiC and diamond, and their differences were worse than predicting none (1.04 against 0.54 J/m²). The dipole is unchecked. Where two metals' barriers were calculated to differ by 0.65 eV or more, the measured difference was typically a third of that, so a ranking of metals is the calculation's, and may not hold in real contacts. The 25 electron barriers that were calculated at 0.6 eV or less, with 1.5 eV or more for holes, were 0.5 eV too low on average. About a fifth of the library was added after this comparison: most of its magnets, ordered alloys and semimetals, every crystal of over 24 atoms, and those with Pr, Nd or a noble gas. Eleven electron barriers with those metals, seven of them Cr's, were then 0.77 eV off, or 0.43 without Cr on BN, which was 2.2 eV too low. Three more were stopped unfinished.", "properties": {"electron barrier": {"bar": "missed, with an error in a change of substrate of 0.63 eV, against a bar of 0.40 and 1.31 for predicting no change", "least_change_taken_as_resolved": "0.65 eV"}, "hole barrier": {"bar": "missed, with an error in a change of substrate of 0.80 eV, against a bar of 0.40 and 1.71 for predicting no change", "least_change_taken_as_resolved": "0.8 eV"}}, "failed": {"a barrier's change between two metals on one substrate": "an error of 0.44 eV, against a bar of 0.40 and 0.38 for predicting no change", "work of separation": "an error in a change of 1.04 J/m², against a bar of 0.45 and 0.54 for predicting no change"}}, "warnings": ["r²SCAN often makes a magnetic metal's moments too large, as it may CoS₂'s.", "Under this face, AlInP₂'s ordered cell has planes with unlike shares of In and Al, where a random alloy's are alike. So its bare levels and the values belong to this ordering and ending, and needn't be the alloy's.", "AlInP₂ is a small ordered cell, which stands for a crystal whose mixed atoms are usually disordered. Its gap and band edges may differ from a random one's by a few tenths of an eV.", "Nothing tests how far the two crystals would react in time, or whether this interface could be grown. Other faces, endings or oxygen contents can give very different values."], "caution": "Some of these results are doubtful; see the notes after them.", "substrate": {"formula": "AlInP2", "space_group": "P-4m2", "lattice_lengths_A": [4.0, 4.0, 5.688], "face": "(001)", "cells_in_the_ending": 2, "outer_planes_before_relaxing": "In, P₂ at 1.5 Å, Al₂ at 2.8 Å", "on_the_relaxed_bare_face": "each element's outermost atom lies at a depth of 0.0 Å for In, 0.4 Å for P and 1.7 Å for Al", "hse06_gap_eV": 2.19, "r2scan_rvv10_gap_without_spin_orbit_coupling_eV": 1.84, "spin_orbit_coupling_included": true, "bare_ionisation_energy_eV": 5.23, "bare_electron_affinity_eV": 3.05}, "film": {"formula": "CoS2", "space_group": "Pa-3", "lattice_lengths_A": [5.504, 5.504, 5.504], "face": "(100)", "cells_in_the_ending": 1, "outer_planes_before_relaxing": "S₂, Co₂ at 0.6 Å, S₂ at 1.2 Å, S₂ at 2.8 Å", "on_the_relaxed_bare_face": "each element's outermost atom lies at a depth of 0.0 Å for S and 0.7 Å for Co", "note": "The lattice lengths are the unstrained crystal's, and the bare levels the strained film's.", "bare_work_function_eV": 4.96}, "fit": "1 cell of CoS₂(100) on 2 of AlInP₂(001), with [001] along [110], in 32.0 Å² and 62 atoms; the film is strained by +2.8% and +2.8% in the plane and −3.0% along its normal", "values": {"electron_barrier_eV": 1.42, "hole_barrier_eV": 0.77, "work_of_separation_J_per_m2": 0.84, "shortest_distance_across_A": 2.62, "interface_dipole_eV": 0.5}, "standard_errors": {}, "definitions": {"electron_barrier_eV": "The substrate's conduction edge less the Fermi level.", "hole_barrier_eV": "The Fermi level less the substrate's valence edge.", "work_of_separation_J_per_m2": "The energy to part the interface into two relaxed slabs, with the film still strained.", "shortest_distance_across_A": "The shortest distance between an atom of the substrate and one of the film.", "interface_dipole_eV": "How far joining raises the film's levels against the substrate's, from where a common vacuum level puts them."}, "search": ["the learned potential PET-MAD, with D3's dispersion, relaxed 32 placings, and has a work of separation of 0.88 J/m² for this one", "AlInP₂(001) is made neutral by a partly filled outer plane, and ends, before relaxing and in 2 cells of its face, in In, P₂ at 1.5 Å, Al₂ at 2.8 Å", "CoS₂ ends, before relaxing and in one cell of its face, in S₂, Co₂ at 0.6 Å, S₂ at 1.2 Å, S₂ at 2.8 Å", "AlInP₂'s indices are on its ordered cell's axes, and its (001) is the (100) face of its parent zincblende", "the potential has no spin, and was given Ni in place of Co", "in the search, magnetic CoS₂ kept its bulk's structure throughout"], "other_endings": [], "bonding": "shortest distance across 2.62 Å (Co–P, the film's atom first); contacts within 1.17 times their covalent radii and 0.7 Å of both atoms' shortest: Co–P 3.1 per nm² at 2.62 Å, Co–In 3.1 per nm² at 2.71 Å, S–In 3.1 per nm² at 2.87 Å", "magnetism": ["bulk CoS₂ is ferromagnetic, with 1.0 µB on Co and 1.0 µB for each formula unit, which came lowest from 6 collinear starts in VASP's r²SCAN before it was relaxed, by 59 meV for each magnetic atom; longer and non-collinear orders weren't tried, and the real crystal's may differ", "in our DFT code's spheres, which differ from VASP's, its magnetic atoms nearest the interface have 1.1 to 1.2 µB on Co, against 1.1 µB on Co at the bare face; inside the slab they have 1.0 µB on Co", "with spins started as in the bulk, the joined cell has 10.0 µB, and its parts 10.0"], "moments_of_the_structures_atoms_bohr_magnetons": [0.0, -0.0, -0.0, -0.0, -0.0, 0.0, -0.0, -0.0, 0.0, -0.0, -0.0, 0.0, -0.0, 0.0, -0.0, -0.0, 0.0, -0.0, -0.0, 0.0, 0.0, 0.0, -0.0, -0.0, 0.0, -0.0, -0.0, 0.0, 0.0, 0.02, -0.03, 0.0, -0.06, -0.06, 1.18, 1.18, -0.05, -0.05, 0.01, 0.01, 0.94, 0.94, -0.02, -0.02, -0.02, -0.02, 1.04, 1.05, -0.02, -0.02, -0.02, -0.03, 1.02, 1.0, -0.03, -0.01, -0.03, -0.03, 1.24, 1.09, -0.03, -0.03], "structure": {"cell_A": [[4.0, 4.0, 0.0], [-4.0, 4.0, 0.0], [0.0, 0.0, 48.0]], "symbols": "In P P Al Al P P In In P P Al Al P P In In P P Al Al P P In In P P Al Al P P In S S Co Co S S S S Co Co S S S S Co Co S S S S Co Co S S S S Co Co S S", "substrate_atoms": 32, "positions_from_the_learned_potential_A": [[-0.0, 0.01, 6.9], [-0.0, 5.65, 7.2], [-0.0, 2.36, 7.2], [2.0, 2.0, 8.56], [2.0, 6.0, 8.56], [2.02, 4.0, 9.88], [-2.02, 4.0, 9.88], [0.0, 0.0, 11.43], [0.0, 4.0, 11.43], [-0.0, 6.0, 12.98], [0.0, 2.0, 12.98], [2.0, 2.0, 14.27], [2.0, 6.0, 14.27], [2.0, 4.0, 15.56], [-2.0, 4.0, 15.56], [0.0, 0.0, 17.11], [0.0, 4.0, 17.11], [-0.0, 6.0, 18.66], [0.0, 2.0, 18.66], [2.0, 2.0, 19.96], [2.0, 6.0, 19.96], [2.0, 4.0, 21.25], [-2.0, 4.0, 21.25], [3.99, 4.0, 22.83], [0.0, 4.01, 22.79], [-0.02, 5.97, 24.36], [0.01, 2.03, 24.34], [1.98, 1.99, 25.69], [-1.99, 2.02, 25.64], [2.35, 4.03, 26.89], [-2.29, 3.96, 27.04], [0.05, 4.07, 27.62], [-0.56, 4.81, 41.1], [-1.44, 1.68, 41.1], [1.44, 3.68, 40.51], [-2.56, 3.68, 40.51], [-0.56, 6.56, 39.93], [0.32, 1.68, 39.93], [-1.68, 3.68, 38.43], [1.44, 4.56, 38.43], [-0.56, 1.68, 37.85], [-0.56, 5.68, 37.85], [-3.44, 3.68, 37.26], [1.44, 2.81, 37.26], [-0.56, 4.81, 35.76], [-1.44, 1.68, 35.76], [1.44, 3.68, 35.18], [-2.56, 3.68, 35.18], [-0.56, 6.56, 34.59], [0.32, 1.68, 34.59], [-1.68, 3.68, 33.09], [1.44, 4.56, 33.09], [-0.56, 1.68, 32.51], [-0.56, 5.68, 32.51], [-3.44, 3.68, 31.92], [1.44, 2.81, 31.92], [-0.56, 4.81, 30.42], [-1.44, 1.68, 30.42], [1.44, 3.68, 29.84], [-2.56, 3.68, 29.84], [-0.56, 6.56, 29.25], [0.32, 1.68, 29.25]], "relaxed_positions_A": [[-0.0, 0.01, 6.9], [-0.0, 5.65, 7.2], [-0.0, 2.36, 7.2], [2.0, 2.0, 8.56], [2.0, 6.0, 8.56], [2.02, 4.0, 9.88], [-2.02, 4.0, 9.88], [0.0, 0.0, 11.43], [0.0, 4.0, 11.43], [0.0, 6.0, 12.98], [0.0, 2.0, 12.98], [2.0, 2.0, 14.27], [2.0, 6.0, 14.27], [2.0, 4.0, 15.56], [-2.0, 4.0, 15.56], [0.0, 0.0, 17.11], [0.0, 4.0, 17.11], [0.0, 6.0, 18.66], [0.0, 2.0, 18.66], [2.0, 2.0, 19.96], [2.0, 6.0, 19.96], [2.0, 4.0, 21.25], [-2.0, 4.0, 21.25], [3.99, 3.99, 22.83], [0.0, 4.0, 22.8], [-0.06, 5.97, 24.39], [-0.03, 2.02, 24.36], [1.93, 1.99, 25.73], [-2.03, 2.0, 25.66], [2.33, 4.03, 26.97], [-2.33, 3.93, 27.08], [0.0, 4.11, 27.6], [-0.54, 4.8, 41.1], [-1.41, 1.68, 41.1], [1.46, 3.68, 40.51], [-2.54, 3.68, 40.51], [-0.54, 6.56, 39.93], [0.34, 1.68, 39.93], [-1.66, 3.68, 38.43], [1.46, 4.56, 38.43], [-0.54, 1.68, 37.84], [-0.54, 5.68, 37.84], [-3.41, 3.68, 37.26], [1.46, 2.8, 37.26], [-0.54, 4.8, 35.76], [-1.41, 1.68, 35.76], [1.46, 3.68, 35.18], [-2.54, 3.68, 35.18], [-0.54, 6.56, 34.59], [0.34, 1.68, 34.59], [-1.67, 3.68, 33.05], [1.48, 4.55, 33.07], [-0.53, 1.69, 32.46], [-0.52, 5.68, 32.49], [-3.39, 3.69, 31.84], [1.49, 2.81, 31.89], [-0.48, 4.82, 30.37], [-1.38, 1.72, 30.27], [1.57, 3.65, 29.76], [-2.59, 3.72, 29.67], [-0.47, 6.55, 29.14], [0.39, 1.74, 29.18]], "largest_force_eV_per_A": 0.065}, "notes_on_the_results": {"known_limit": "Against measurements of liquid metals on crystals with a gap, this method's works of separation did worse than predicting no change. They are those of ideal, clean faces, and can be many times the measured ones, above all on diamond, SiC and nitrides. ", "warnings": ["AlInP₂'s bare levels, and so the dipole, are those of its partly filled plane, and may be far from a real surface's. So may the line-up, where the crystals hardly bond."]}, "run_times": ["structure search with the learned potential PET-MAD and D3 (62 atoms): 186 s on 16 vCPUs (AMD EPYC).", "r²SCAN+rVV10 potentials and edges of a bulk crystal in our DFT code (4 atoms): 5 s on 16 vCPUs (AMD EPYC).", "HSE06 band edges of a bulk crystal in our DFT code (4 atoms): 7 s on 16 vCPUs (AMD EPYC).", "r²SCAN+rVV10 relaxation of a slab in our DFT code, 3 runs (30 to 62 atoms): 52 to 673 s each on 16 vCPUs (AMD EPYC).", "r²SCAN+rVV10 single point of a slab in our DFT code, 3 runs (30 to 62 atoms): 19 to 340 s each on 16 vCPUs (AMD EPYC, Intel Xeon)."]}